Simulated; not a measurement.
{"formula": "RaGdAgSe3", "space_group": "Cmcm", "property": "altermagnetism and spin splitting", "method": {"name": "r²SCAN+rVV10", "program": "dft", "known_error": "Its classing of a given order agreed with a second analysis for all 137 antiferromagnets in our tests, so it is as sure as the calculated order and structure."}, "notes": ["In the calculated order, spins are opposed in all of the Gd–Gd pairs at 4.31 Å and in none at 5.39 Å. The real crystal's pattern can be another.", "The values leave out spin–orbit coupling.", "The remaining notes are on the crystal's structure and ground state.", "Nearly all the compounds of Ra from which the hull is built are copies of like elements' compounds, so a missing competing phase is likelier than usual.", "The gap in r²SCAN+rVV10 is typically 20 to 30% too narrow, by our tests.", "r²SCAN+rVV10 can choose the wrong magnetic order, or give one to a crystal that really has none."], "structure": {"cell": {"a": 4.312, "b": 14.391, "c": 10.788}, "sites": [["Ag", "4c", 0, 0.4673, 0.25], ["Ra", "4c", 0, 0.7487, 0.25], ["Gd", "4a", 0, 0, 0], ["Se", "4c", 0, 0.0741, 0.25], ["Se", "8f", 0, 0.3652, 0.049]], "relaxed_in": "r²SCAN+rVV10", "starting_structure": "a guess, made by putting other elements into another crystal's structure, with its cell estimated from like compounds, by learned potentials and a fit to DFT's volumes"}, "values": {"is_altermagnet": false, "largest_spin_moment_within_a_sphere_μB": 6.99, "best_other_order_less_best_altermagnet_meV_per_magnetic_atom": -0.5}, "ground_state": {"method": "r²SCAN+rVV10", "program": "dft", "energy_above_hull_meV_per_atom": 0, "magnetic_order": "antiferromagnetic"}, "notes_on_the_results": {"notes": ["It isn't an altermagnet, since a translation takes one spin's atoms to the other's, which makes the two spins' bands the same at every k-point. Of the orders that were searched, the best altermagnet lies 0.5 meV per Gd higher. That compares the best order of each sort on the structure and k-points of the search's rougher runs, and so leaves out what each gains by relaxing."]}}